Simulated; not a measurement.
{"material": "F-43m BAs(110) on R-3m CsICl₂(10-11)", "family": "junctions of semiconductors and insulators", "design": {"substrate": "CsICl2", "film": "BAs", "fit": 1}, "method": "One abrupt interface between two stoichiometric slabs in vacuum, at 0 K, with the film strained to the substrate. Indices are on the axes of each space group's standard setting. Each crystal was relaxed beforehand in r²SCAN+rVV10 in VASP. The learned potential PET-MAD ranked its faces and endings, and with D3 chose the arrangement, and but for magnetic metals and some other magnets set the film's thinning and inner displacements and each slab's far face, which DFT holds as they are. r²SCAN+rVV10 in our DFT code (PAW, 480 eV, dipole correction) relaxed up to 6 Å on each side of the interface, and the same atoms of each slab alone, for up to three pairs of endings. The values are those of the pair with the highest work of separation less the cost of its two cuts, which is the potential's less what the bare slabs gain in DFT. Band edges are those of the unstrained bulk crystals in HSE06, plus any spin–orbit shift from r²SCAN in VASP, lined up by the atoms' potentials in each slab's middle, and followed to the interface along any field there.", "check_against_measurements": {"summary": "The valence offsets were compared with published measurements on 103 pairs, whatever face was measured, and the conduction offsets on 40, many of them derived from measured gaps. They were 0.91 and 0.93 eV off (root mean square). Half of the valence offsets were within 0.38 eV, but 19 missed by over 1 eV, and the worst by 3.9 eV. Sorted afterwards, those with a face that is said to be made neutral by a partly filled plane, or with a warning of a field, did no better than predicting no change, and those with a gap of over 6 eV were about 1.2 eV off. The work and the dipole are unchecked. About a fifth of the library was added after this comparison: most of its magnets, ordered alloys and semimetals, every crystal of over 24 atoms, and those with Pr, Nd or a noble gas.", "properties": {"valence offset": {"bar": "missed, with a mean error in a change of 0.92 eV, against a bar of 0.35 and 1.76 for predicting no change", "least_change_taken_as_resolved": "0.95 eV"}, "conduction offset": {"bar": "missed, with a mean error in a change of 0.70 eV, against a bar of 0.35 and 1.42 for predicting no change", "least_change_taken_as_resolved": "0.95 eV"}}}, "known_limit": "Our DFT code often warns that a k-mesh, which is shifted off Γ, lacks the crystal's symmetry. For 107 bulk crystals with that warning, the HSE06 gaps were within 0.1 eV of VASP's. Its effect on the slabs is untested.", "warnings": ["Nothing tests how far the two crystals would react in time, or whether this interface could be grown. Other faces, endings or oxygen contents can give very different values."], "caution": "Some of these results are doubtful; see the notes after them.", "substrate": {"formula": "CsICl2", "space_group": "R-3m", "lattice_lengths_A": [6.236, 6.236, 12.248], "face": "(10-11)", "cells_in_the_ending": 2, "outer_planes_before_relaxing": "I, Cl₂ at 1.0 Å, Cs₂ at 2.5 Å", "on_the_relaxed_bare_face": "each element's outermost atom lies at a depth of 0.0 Å for I, 0.1 Å for Cl and 2.2 Å for Cs", "hse06_gap_eV": 3.21, "r2scan_rvv10_gap_without_spin_orbit_coupling_eV": 2.47, "spin_orbit_coupling_included": true, "bare_ionisation_energy_eV": 7.76, "bare_electron_affinity_eV": 4.55}, "film": {"formula": "BAs", "space_group": "F-43m", "lattice_lengths_A": [4.78, 4.78, 4.78], "face": "(110)", "cells_in_the_ending": 1, "outer_planes_before_relaxing": "BAs, BAs at 1.7 Å", "on_the_relaxed_bare_face": "each element's outermost atom lies at a depth of 0.0 Å for As and 0.5 Å for B", "note": "The lattice lengths are the unstrained crystal's, and the bare levels the strained film's.", "hse06_gap_eV": 1.75, "r2scan_rvv10_gap_without_spin_orbit_coupling_eV": 1.34, "spin_orbit_coupling_included": true, "bare_ionisation_energy_eV": 5.38, "bare_electron_affinity_eV": 3.63}, "fit": "7 cells of BAs(110) on 4 of CsICl₂(10-11), with [1-1-4] along [2-31-1], in 111.3 Å² and 260 atoms; the film is strained by +3.4% and −4.8% in the plane and −0.2% along its normal", "values": {"valence_offset_eV": 2.0, "conduction_offset_eV": 0.55, "work_of_separation_J_per_m2": 0.98, "shortest_distance_across_A": 1.86, "interface_dipole_eV": -0.38, "alignment": "staggered (type II), with the lower conduction edge in CsICl₂ and the higher valence edge in BAs"}, "standard_errors": {}, "definitions": {"valence_offset_eV": "The film's valence edge less the substrate's.", "conduction_offset_eV": "The film's conduction edge less the substrate's.", "work_of_separation_J_per_m2": "The energy to part the interface into two relaxed slabs, with the film still strained.", "shortest_distance_across_A": "The shortest distance between an atom of the substrate and one of the film.", "interface_dipole_eV": "How far joining raises the film's levels against the substrate's, from where a common vacuum level puts them."}, "search": ["the learned potential PET-MAD, with D3's dispersion, relaxed 32 placings of 2 pairs of endings, and has a work of separation of 1.11 J/m² for this one", "CsICl₂(10-11) is made neutral by a partly filled outer plane, and ends, before relaxing and in 2 cells of its face, in I, Cl₂ at 1.0 Å, Cs₂ at 2.5 Å", "BAs ends, before relaxing and in one cell of its face, in BAs, BAs at 1.7 Å"], "other_endings": ["in the same DFT with CsICl₂ ending in Cl, I at 1.0 Å, Cl at 2.1 Å, which ranks 0.13 J/m² behind: valence offset +1.67 eV, conduction offset +0.22 eV, dipole −0.69 eV and work of separation 0.86 J/m², with a bare ionisation energy of 7.75 eV for CsICl₂ and B–Cl nearest across (its joined cell's furthest atom, of Cl, moved 4.96 Å; less sure, for next to no gap in the joined cell, a rearranged joined cell and the start of a reaction or of mixing)"], "bonding": "shortest distance across 1.86 Å (B–Cl, the film's atom first); contacts within 1.17 times their covalent radii and 0.7 Å of both atoms' shortest: B–Cl 3.6 per nm² at 1.86–1.88 Å, B–I 0.9 per nm² at 2.30 Å, As–I 0.9 per nm² at 2.60 Å, As–Cs 1.8 per nm² at 3.75–3.78 Å", "structure": {"cell_A": [[-9.016, 5.112, 0.0], [-3.743, -10.224, 0.0], [0.0, 0.0, 57.6]], "symbols": "I Cl Cl Cs Cs Cl Cl I I Cl Cl Cs Cs Cl Cl I I Cl Cl Cs Cs Cl Cl I I Cl Cl Cs Cs Cl Cl I I Cl Cl Cs Cs Cl Cl I I Cl Cl Cs Cs Cl Cl I I Cl Cl Cs Cs Cl Cl I I Cl Cl Cs Cs Cl Cl I B As B As B As B As B As B As B As B As B As B As B As B As B As B As B As B As B As B As B As B As B As B As B As B As B As B As B As B As B As B As B As B As B As B As B As B As B As B As B As B As B As B As B As B As B As B As B As B As B As B As B As B As B As B As B As B As B As B As B As B As B As B As B As B As B As B As B As B As B As B As B As B As B As B As B As B As B As B As B As B As B As B As B As B As B As B As B As B As B As B As B As B As B As B As B As B As B As B As", "substrate_atoms": 64, "positions_from_the_learned_potential_A": [[-7.57, 1.61, 7.5], [-9.95, 0.79, 8.3], [-5.23, 2.29, 6.98], [-7.27, -1.19, 9.99], [-1.48, -1.22, 9.78], [-7.95, 2.08, 11.41], [-4.44, -3.15, 11.09], [-9.88, 0.73, 12.4], [-4.44, 0.65, 12.26], [-0.89, -0.62, 13.41], [-6.34, -0.62, 13.41], [-7.14, 2.62, 14.85], [-3.57, -2.5, 14.85], [-9.82, 0.74, 16.29], [-4.38, 0.74, 16.29], [-0.85, -0.59, 17.32], [-6.29, -0.59, 17.32], [-2.76, -1.93, 18.35], [-6.34, 3.18, 18.35], [-9.02, 1.31, 19.79], [-3.57, 1.31, 19.79], [-0.81, -0.56, 21.23], [-6.25, -0.56, 21.23], [-2.65, -1.91, 22.34], [-6.26, 3.21, 22.24], [-4.5, -3.25, 23.56], [-8.21, 1.83, 23.18], [-10.89, -0.29, 24.73], [-5.23, -0.12, 24.77], [-2.33, -2.79, 27.08], [-7.16, -7.53, 27.0], [-8.03, 1.78, 26.24], [-9.45, -3.51, 7.5], [-11.82, -4.32, 8.3], [-7.1, -2.82, 6.98], [-9.14, -6.31, 9.99], [-3.35, -6.33, 9.78], [-9.83, -3.04, 11.41], [-6.31, -8.26, 11.09], [-11.75, -4.38, 12.4], [-6.31, -4.46, 12.26], [-2.76, -5.74, 13.41], [-8.21, -5.74, 13.41], [-9.02, -2.5, 14.85], [-5.44, -7.61, 14.85], [-11.69, -4.37, 16.29], [-6.25, -4.37, 16.29], [-2.72, -5.71, 17.32], [-8.17, -5.71, 17.32], [-4.64, -7.04, 18.35], [-8.21, -1.93, 18.35], [-10.89, -3.8, 19.79], [-5.44, -3.8, 19.79], [-2.68, -5.68, 21.23], [-8.12, -5.68, 21.23], [-4.58, -6.97, 22.3], [-8.15, -1.92, 22.25], [-6.55, -8.24, 23.39], [-10.1, -3.28, 23.17], [-0.72, -0.04, 25.17], [-7.4, -4.99, 24.72], [-4.65, -5.15, 26.96], [-7.84, -1.49, 26.99], [-10.44, -3.75, 26.63], [-6.69, -5.24, 50.08], [-4.8, -4.91, 50.62], [-7.37, -2.12, 48.81], [-7.72, -4.11, 48.8], [-6.88, -5.04, 47.1], [-4.85, -4.87, 47.12], [-4.04, -5.77, 45.43], [-7.7, -4.14, 45.43], [-6.89, -5.04, 43.75], [-4.86, -4.87, 43.75], [-4.04, -5.77, 42.06], [-7.7, -4.14, 42.06], [-6.89, -5.04, 40.37], [-4.86, -4.87, 40.37], [-7.37, -2.12, 38.69], [-7.7, -4.14, 38.69], [-6.89, -5.04, 37.0], [-4.86, -4.87, 37.0], [-4.04, -5.77, 35.32], [-7.7, -4.14, 35.32], [-6.89, -5.04, 33.63], [-4.86, -4.87, 33.63], [-4.04, -5.76, 31.94], [-7.69, -4.15, 31.94], [-6.88, -5.04, 30.25], [-4.85, -4.89, 30.23], [-4.0, -5.83, 28.57], [-7.65, -4.21, 28.54], [-5.31, 2.8, 50.08], [-7.16, -7.1, 50.62], [-9.73, -4.31, 48.81], [-10.08, -6.3, 48.8], [-5.5, 2.99, 47.1], [-7.21, -7.06, 47.12], [-6.4, -7.96, 45.43], [-10.06, -6.33, 45.43], [-5.5, 3.0, 43.75], [-7.21, -7.06, 43.75], [-6.4, -7.96, 42.06], [-10.06, -6.33, 42.06], [-5.5, 3.0, 40.37], [-7.21, -7.06, 40.37], [-9.73, -4.31, 38.69], [-10.06, -6.33, 38.69], [-5.5, 3.0, 37.0], [-7.21, -7.06, 37.0], [-6.4, -7.96, 35.32], [-10.06, -6.33, 35.32], [-5.5, 3.0, 33.63], [-7.21, -7.06, 33.63], [-6.4, -7.96, 31.95], [-10.04, -6.33, 31.96], [-5.48, 2.99, 30.3], [-7.21, -7.05, 30.26], [-6.4, -8.01, 28.63], [-10.0, -6.35, 28.57], [-3.36, -8.89, 50.08], [-10.49, -3.45, 50.62], [-4.04, -5.77, 48.81], [-4.39, -7.76, 48.8], [-3.55, -8.69, 47.1], [-10.54, -3.41, 47.12], [-9.73, -4.31, 45.43], [-4.37, -7.79, 45.43], [-3.56, -8.69, 43.75], [-10.54, -3.41, 43.75], [-9.73, -4.31, 42.06], [-4.37, -7.79, 42.06], [-3.56, -8.69, 40.37], [-10.54, -3.41, 40.37], [-4.04, -5.77, 38.69], [-4.37, -7.79, 38.69], [-3.56, -8.69, 37.0], [-10.54, -3.41, 37.0], [-9.73, -4.31, 35.32], [-4.37, -7.79, 35.32], [-3.56, -8.69, 33.63], [-10.54, -3.41, 33.63], [-9.73, -4.3, 31.93], [-4.37, -7.78, 31.96], [-3.57, -8.63, 30.26], [-10.56, -3.37, 30.24], [-9.67, -4.33, 28.66], [-4.37, -7.84, 28.55], [-7.67, 0.61, 50.08], [-5.78, 0.93, 50.62], [-8.34, 3.72, 48.81], [-8.69, 1.73, 48.8], [-7.85, 0.8, 47.1], [-5.82, 0.97, 47.12], [-5.01, 0.08, 45.43], [-8.67, 1.71, 45.43], [-7.86, 0.81, 43.75], [-5.83, 0.98, 43.75], [-5.01, 0.08, 42.06], [-8.67, 1.71, 42.06], [-7.86, 0.81, 40.37], [-5.83, 0.98, 40.37], [-8.34, 3.73, 38.69], [-8.67, 1.71, 38.69], [-7.86, 0.81, 37.0], [-5.83, 0.98, 37.0], [-5.01, 0.08, 35.32], [-8.67, 1.71, 35.32], [-7.86, 0.81, 33.63], [-5.83, 0.98, 33.63], [-5.01, 0.06, 31.96], [-8.67, 1.7, 31.94], [-7.82, 0.73, 30.27], [-5.82, 0.99, 30.27], [-4.8, -0.16, 28.97], [-8.72, 1.78, 28.74], [-1.98, -0.85, 50.08], [-9.11, 4.58, 50.62], [-6.4, -7.96, 48.81], [-3.0, 0.27, 48.8], [-2.17, -0.66, 47.1], [-9.15, 4.62, 47.12], [-8.34, 3.73, 45.43], [-2.98, 0.25, 45.43], [-2.17, -0.65, 43.75], [-9.16, 4.63, 43.75], [-8.34, 3.73, 42.06], [-2.98, 0.25, 42.06], [-2.17, -0.65, 40.37], [-9.16, 4.63, 40.37], [-6.4, -7.96, 38.69], [-2.98, 0.25, 38.69], [-2.17, -0.65, 37.0], [-9.16, 4.63, 37.0], [-8.34, 3.73, 35.32], [-2.98, 0.25, 35.32], [-2.17, -0.65, 33.63], [-9.16, 4.63, 33.63], [-8.33, 3.73, 31.97], [-2.98, 0.24, 31.96], [-2.18, -0.68, 30.29], [-0.18, -0.4, 30.32], [-8.12, 3.65, 29.06], [-2.91, 0.18, 28.55], [-10.02, -1.58, 50.08], [-8.13, -1.26, 50.62], [-1.68, -3.58, 48.81], [-11.05, -0.46, 48.8], [-10.21, -1.39, 47.1], [-8.18, -1.22, 47.12], [-7.37, -2.12, 45.43], [-11.03, -0.48, 45.43], [-10.22, -1.38, 43.75], [-8.19, -1.21, 43.75], [-7.37, -2.12, 42.06], [-11.03, -0.48, 42.06], [-10.22, -1.38, 40.37], [-8.19, -1.21, 40.37], [-1.69, -3.58, 38.69], [-11.03, -0.48, 38.69], [-10.22, -1.38, 37.0], [-8.19, -1.21, 37.0], [-7.37, -2.12, 35.32], [-11.03, -0.48, 35.32], [-10.22, -1.38, 33.63], [-8.19, -1.21, 33.63], [-7.37, -2.13, 31.94], [-11.02, -0.49, 31.94], [-10.22, -1.36, 30.24], [-8.19, -1.26, 30.24], [-7.32, -2.21, 28.62], [-10.98, -0.52, 28.52], [-4.34, -3.04, 50.08], [-2.45, -2.72, 50.62], [-5.01, 0.07, 48.81], [-5.36, -1.92, 48.8], [-4.52, -2.85, 47.1], [-2.49, -2.68, 47.12], [-1.69, -3.58, 45.43], [-5.34, -1.94, 45.43], [-4.53, -2.85, 43.75], [-2.5, -2.68, 43.75], [-1.69, -3.58, 42.06], [-5.34, -1.94, 42.06], [-4.53, -2.85, 40.37], [-2.5, -2.68, 40.37], [-5.01, 0.08, 38.69], [-5.34, -1.94, 38.69], [-4.53, -2.85, 37.0], [-2.5, -2.68, 37.0], [-1.69, -3.58, 35.32], [-5.34, -1.94, 35.32], [-4.53, -2.85, 33.63], [-2.5, -2.68, 33.63], [-1.68, -3.59, 31.96], [-5.34, -1.96, 31.95], [-4.52, -2.88, 30.27], [-2.5, -2.68, 30.3], [-1.73, -3.61, 28.62], [-5.29, -2.0, 28.57]], "relaxed_positions_A": [[-7.57, 1.61, 7.5], [-9.95, 0.79, 8.3], [-5.23, 2.29, 6.98], [-7.27, -1.19, 9.99], [-1.48, -1.22, 9.78], [-7.95, 2.08, 11.41], [-4.44, -3.15, 11.09], [-9.88, 0.73, 12.4], [-4.44, 0.65, 12.26], [-0.89, -0.62, 13.41], [-6.34, -0.62, 13.41], [-7.14, 2.62, 14.85], [-3.57, -2.5, 14.85], [-9.82, 0.74, 16.29], [-4.38, 0.74, 16.29], [-0.85, -0.59, 17.32], [-6.29, -0.59, 17.32], [-2.76, -1.93, 18.35], [-6.34, 3.18, 18.35], [-9.02, 1.31, 19.79], [-3.57, 1.31, 19.79], [-0.81, -0.56, 21.23], [-6.25, -0.56, 21.23], [-2.67, -1.91, 22.32], [-6.3, 3.19, 22.22], [-4.53, -3.28, 23.48], [-8.24, 1.8, 23.09], [-10.88, -0.29, 24.75], [-5.2, -0.2, 24.88], [-2.32, -2.81, 27.01], [-7.18, -7.55, 26.94], [-7.98, 1.8, 26.24], [-9.45, -3.51, 7.5], [-11.82, -4.32, 8.3], [-7.1, -2.82, 6.98], [-9.14, -6.31, 9.99], [-3.35, -6.33, 9.78], [-9.83, -3.04, 11.41], [-6.31, -8.26, 11.09], [-11.75, -4.38, 12.4], [-6.31, -4.46, 12.26], [-2.76, -5.74, 13.41], [-8.21, -5.74, 13.41], [-9.02, -2.5, 14.85], [-5.44, -7.61, 14.85], [-11.69, -4.37, 16.29], [-6.25, -4.37, 16.29], [-2.72, -5.71, 17.32], [-8.17, -5.71, 17.32], [-4.64, -7.04, 18.35], [-8.21, -1.93, 18.35], [-10.89, -3.8, 19.79], [-5.44, -3.8, 19.79], [-2.68, -5.68, 21.23], [-8.12, -5.68, 21.23], [-4.6, -6.98, 22.3], [-8.17, -1.93, 22.24], [-6.59, -8.25, 23.33], [-10.1, -3.3, 23.15], [-0.85, -0.05, 25.25], [-7.42, -4.94, 24.79], [-4.67, -5.16, 26.92], [-7.88, -1.48, 26.96], [-10.61, -3.68, 26.67], [-6.68, -5.23, 50.07], [-4.79, -4.9, 50.61], [-7.36, -2.11, 48.8], [-7.7, -4.1, 48.79], [-6.87, -5.03, 47.09], [-4.84, -4.86, 47.1], [-4.03, -5.76, 45.42], [-7.69, -4.13, 45.42], [-6.87, -5.03, 43.73], [-4.84, -4.86, 43.73], [-4.03, -5.76, 42.05], [-7.69, -4.13, 42.05], [-6.87, -5.03, 40.36], [-4.84, -4.86, 40.36], [-7.36, -2.1, 38.68], [-7.69, -4.13, 38.68], [-6.87, -5.03, 36.99], [-4.84, -4.86, 36.99], [-4.03, -5.76, 35.3], [-7.69, -4.13, 35.3], [-6.87, -5.03, 33.62], [-4.84, -4.86, 33.62], [-4.03, -5.75, 31.92], [-7.68, -4.14, 31.92], [-6.89, -5.03, 30.21], [-4.84, -4.88, 30.22], [-4.0, -5.84, 28.52], [-7.66, -4.2, 28.48], [-5.29, 2.81, 50.07], [-7.15, -7.09, 50.61], [-9.71, -4.3, 48.8], [-10.06, -6.29, 48.79], [-5.48, 3.0, 47.09], [-7.19, -7.05, 47.1], [-6.39, -7.95, 45.42], [-10.04, -6.32, 45.42], [-5.49, 3.01, 43.73], [-7.2, -7.05, 43.73], [-6.39, -7.95, 42.05], [-10.04, -6.32, 42.05], [-5.49, 3.01, 40.36], [-7.2, -7.05, 40.36], [-9.71, -4.3, 38.68], [-10.04, -6.32, 38.68], [-5.49, 3.01, 36.99], [-7.2, -7.05, 36.99], [-6.39, -7.95, 35.3], [-10.04, -6.32, 35.3], [-5.49, 3.01, 33.62], [-7.2, -7.05, 33.62], [-6.4, -7.94, 31.93], [-10.03, -6.31, 31.94], [-5.5, 3.01, 30.28], [-7.2, -7.05, 30.23], [-6.43, -8.05, 28.59], [-9.99, -6.35, 28.52], [-3.35, -8.88, 50.07], [-10.48, -3.44, 50.61], [-4.03, -5.76, 48.8], [-4.38, -7.75, 48.79], [-3.54, -8.68, 47.09], [-10.52, -3.4, 47.1], [-9.71, -4.3, 45.42], [-4.36, -7.78, 45.42], [-3.54, -8.68, 43.73], [-10.53, -3.4, 43.73], [-9.71, -4.3, 42.05], [-4.36, -7.78, 42.05], [-3.54, -8.68, 40.36], [-10.53, -3.4, 40.36], [-4.03, -5.76, 38.68], [-4.36, -7.78, 38.68], [-3.54, -8.68, 36.99], [-10.53, -3.4, 36.99], [-9.71, -4.3, 35.3], [-4.36, -7.78, 35.3], [-3.54, -8.68, 33.62], [-10.53, -3.4, 33.62], [-9.72, -4.29, 31.92], [-4.37, -7.76, 31.95], [-3.57, -8.62, 30.26], [-10.54, -3.37, 30.25], [-9.69, -4.35, 28.67], [-4.39, -7.82, 28.57], [-7.65, 0.62, 50.07], [-5.76, 0.94, 50.61], [-8.33, 3.73, 48.8], [-8.68, 1.74, 48.79], [-7.84, 0.81, 47.09], [-5.81, 0.98, 47.1], [-5.0, 0.09, 45.42], [-8.66, 1.72, 45.42], [-7.84, 0.82, 43.73], [-5.81, 0.99, 43.73], [-5.0, 0.09, 42.05], [-8.66, 1.72, 42.05], [-7.84, 0.82, 40.36], [-5.81, 0.99, 40.36], [-8.33, 3.74, 38.68], [-8.66, 1.72, 38.68], [-7.84, 0.82, 36.99], [-5.81, 0.99, 36.99], [-5.0, 0.09, 35.3], [-8.66, 1.72, 35.3], [-7.84, 0.82, 33.62], [-5.81, 0.99, 33.62], [-5.0, 0.06, 31.95], [-8.67, 1.72, 31.93], [-7.83, 0.74, 30.26], [-5.82, 1.01, 30.25], [-4.81, -0.17, 28.99], [-8.72, 1.8, 28.73], [-1.97, -0.84, 50.07], [-9.09, 4.6, 50.61], [-6.38, -7.95, 48.8], [-2.99, 0.28, 48.79], [-2.15, -0.65, 47.09], [-9.14, 4.63, 47.1], [-8.33, 3.74, 45.42], [-2.97, 0.26, 45.42], [-2.16, -0.64, 43.73], [-9.14, 4.64, 43.73], [-8.33, 3.74, 42.05], [-2.97, 0.26, 42.05], [-2.16, -0.64, 40.36], [-9.14, 4.64, 40.36], [-6.39, -7.95, 38.68], [-2.97, 0.26, 38.68], [-2.16, -0.64, 36.99], [-9.14, 4.64, 36.99], [-8.33, 3.74, 35.3], [-2.97, 0.26, 35.3], [-2.16, -0.64, 33.62], [-9.14, 4.64, 33.62], [-8.32, 3.73, 31.95], [-2.98, 0.26, 31.95], [-2.18, -0.66, 30.29], [-0.18, -0.39, 30.32], [-8.11, 3.66, 29.06], [-2.91, 0.16, 28.52], [-10.01, -1.57, 50.07], [-8.12, -1.25, 50.61], [-1.67, -3.57, 48.8], [-11.03, -0.45, 48.79], [-10.2, -1.38, 47.09], [-8.17, -1.21, 47.1], [-7.36, -2.1, 45.42], [-11.01, -0.47, 45.42], [-10.2, -1.37, 43.73], [-8.17, -1.2, 43.73], [-7.36, -2.1, 42.05], [-11.01, -0.47, 42.05], [-10.2, -1.37, 40.36], [-8.17, -1.2, 40.36], [-1.67, -3.57, 38.68], [-11.01, -0.47, 38.68], [-10.2, -1.37, 36.99], [-8.17, -1.2, 36.99], [-7.36, -2.1, 35.3], [-11.01, -0.47, 35.3], [-10.2, -1.37, 33.62], [-8.17, -1.2, 33.62], [-7.36, -2.12, 31.92], [-11.01, -0.48, 31.93], [-10.23, -1.35, 30.23], [-8.18, -1.25, 30.23], [-7.33, -2.2, 28.61], [-10.97, -0.51, 28.49], [-4.32, -3.03, 50.07], [-2.43, -2.71, 50.61], [-5.0, 0.08, 48.8], [-5.35, -1.91, 48.79], [-4.51, -2.84, 47.09], [-2.48, -2.67, 47.1], [-1.67, -3.57, 45.42], [-5.33, -1.93, 45.42], [-4.51, -2.83, 43.73], [-2.48, -2.66, 43.73], [-1.67, -3.57, 42.05], [-5.33, -1.93, 42.05], [-4.51, -2.83, 40.36], [-2.48, -2.66, 40.36], [-5.0, 0.09, 38.68], [-5.33, -1.93, 38.68], [-4.51, -2.83, 36.99], [-2.48, -2.66, 36.99], [-1.67, -3.57, 35.3], [-5.33, -1.93, 35.3], [-4.51, -2.83, 33.62], [-2.48, -2.66, 33.62], [-1.68, -3.58, 31.94], [-5.33, -1.95, 31.93], [-4.52, -2.87, 30.24], [-2.49, -2.67, 30.28], [-1.72, -3.6, 28.59], [-5.29, -2.01, 28.5]], "largest_force_eV_per_A": 0.062}, "notes_on_the_results": {"warnings": ["CsICl₂'s bare levels, and so the dipole, are those of its partly filled plane, and may be far from a real surface's. So may the line-up, where the crystals hardly bond.", "The joined cell has next to no gap in r²SCAN, so the offsets depend on how the states there are filled.", "The joined cell has rearranged, moving an atom of Cl in CsICl₂ by 3.0 Å, and another search could end elsewhere.", "The crystals have begun to react or mix, and the values include that. These atoms have lost at least half of their shortest bonds to their own crystal, and are bonded to the other: 2 Cl of CsICl₂ (from I to B) and 1 I of CsICl₂ (from Cl to B).", "Alone, the slab of CsICl₂ has rearranged, moving an atom of Cl by 2.1 Å. Its bare levels are that slab's, and the work is measured against it."]}, "run_times": ["structure search with the learned potential PET-MAD and D3 (260 atoms): 1,022 s on 16 vCPUs (AMD EPYC).", "r²SCAN+rVV10 potentials and edges of a bulk crystal in our DFT code, 2 runs (2 to 4 atoms): 4 to 6 s each on 16 vCPUs (AMD EPYC, Intel Xeon).", "HSE06 band edges of a bulk crystal in our DFT code, 2 runs (2 to 4 atoms): 6 to 8 s each on 16 vCPUs (AMD EPYC, Intel Xeon).", "r²SCAN+rVV10 relaxation of a slab in our DFT code, 5 runs (64 to 260 atoms): 99 to 993 s each on 16 vCPUs (Intel Xeon).", "r²SCAN+rVV10 single point of a slab in our DFT code, 5 runs (64 to 260 atoms): 40 to 390 s each on 16 vCPUs (Intel Xeon)."]}